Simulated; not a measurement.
{"series": "Reactions with AlCl3 in the gas: exchange of ligands, by its Al–Cl, at a precursor's Br", "what_changes": "the precursor, which may be a fragment of one or the product of its earlier exchanges, and may never have been made", "about": "These values are gathered from the members' own records, and the series may have further members that aren't given here. A pair of members is compared in the methods that have both. The methods disagree on it if two put it in opposite orders, each by more than any stated margin, and it's otherwise too close to tell if one is within that margin. Signs are counted likewise. A percentage is null where the mean size is within the margin. Agreement between methods doesn't show that they're right.", "quantities": [{"quantity": "the reaction's enthalpy at 298 K, in kJ/mol", "methods_and_checks": ["Single points in def2-TZVPD in PySCF, on ωB97X-D3(BJ) structures (or in a few cases ωB97X-V's) that the learned potential OrbMol-v2 proposed, with harmonic thermal terms. Each is one reaction of free molecules in the gas, which was listed by rule, and the pair may react faster in another way. Against measurements on small molecules, ωB97M-V missed three of our five marks. Its reaction enthalpies are off by 7 kJ/mol on average (8%) in 27 cases with no transition metal, which passed, and by 20 (24%) in 14 with one, which missed. Its 16 rates of abstraction are off threefold on average, which passed. Its 12 other rates are off twentyfold, and their changes between like cases by 106%, which missed. The worst are its only two of transition metals: Ti(NMe2)4 with NH3 is ten million times too slow, for no known reason, and Fe(CO)4 with H2, which changes spin, 20,000 times too fast. Its 20 activation energies are off by 7 kJ/mol (42%), which missed. In that order CCSD(T), which lacks that Ti case, is off by 6%, 16%, elevenfold, eightfold and 21%. Four more cases have no calculated rate. Nearly all the rates are of silanes and germanes, and none is of Mo, W, Ru, Rh or Ir, nor of an exchange between centres, a silylation, an addition to an oxo or a transfer of O."], "members": [{"member": "BBr3 + AlCl3 → BBr2Cl + AlBrCl2", "note": "Its own record has doubts.", "ωB97M-V": -10.3, "PW6B95-D3(BJ)": -10.1, "PBE0-D3(BJ)": -10.4, "r²SCAN-D4": -9.2}, {"member": "MoBr4 + AlCl3 → MoBr3Cl + AlBrCl2 (MoBr4 as a triplet) (MoBr3Cl as a triplet)", "ωB97M-V": 7.6, "PW6B95-D3(BJ)": 9.5, "PBE0-D3(BJ)": 8.2, "r²SCAN-D4": 8.5}, {"member": "MoO2Br2 + AlCl3 → MoO2BrCl + AlBrCl2", "ωB97M-V": 5.6, "PW6B95-D3(BJ)": 6.8, "PBE0-D3(BJ)": 5.6, "r²SCAN-D4": 6.0}, {"member": "NbBr5 + AlCl3 → NbBr4Cl + AlBrCl2", "ωB97M-V": -0.1, "PW6B95-D3(BJ)": 2.9, "PBE0-D3(BJ)": 1.6, "r²SCAN-D4": 0.9}, {"member": "ScBr3 + AlCl3 → ScBr2Cl + AlBrCl2", "note": "Its own record has doubts.", "ωB97M-V": 1.6, "PW6B95-D3(BJ)": 2.1, "PBE0-D3(BJ)": 1.5, "r²SCAN-D4": 2.7}, {"member": "SiBr4 + AlCl3 → SiBr3Cl + AlBrCl2", "ωB97M-V": -4.7, "PW6B95-D3(BJ)": -3.9, "PBE0-D3(BJ)": -4.1, "r²SCAN-D4": -4.3}, {"member": "TaBr5 + AlCl3 → TaBr4Cl + AlBrCl2", "ωB97M-V": -2.9, "PW6B95-D3(BJ)": -0.3, "PBE0-D3(BJ)": -1.5, "r²SCAN-D4": -2.2}, {"member": "TiBr4 + AlCl3 → TiBr3Cl + AlBrCl2", "ωB97M-V": 0.6, "PW6B95-D3(BJ)": 2.7, "PBE0-D3(BJ)": 1.3, "r²SCAN-D4": 2.2}, {"member": "WBr5 + AlCl3 → WBr4Cl + AlBrCl2", "note": "Its own record has doubts.", "ωB97M-V": 0.5, "PW6B95-D3(BJ)": 3.1, "PBE0-D3(BJ)": 1.6, "r²SCAN-D4": 1.0}], "agreement": {"margin": 4.0, "all methods": {"on_each_member's_sign": {"agree": 3, "disagree": 0, "too_close_to_tell": 6}, "on_each_pair's_order": {"agree": 20, "disagree": 0, "too_close_to_tell": 16}}, "PW6B95-D3(BJ) against ωB97M-V": {"on_each_member's_sign": {"agree": 3, "disagree": 0, "too_close_to_tell": 6}, "on_each_pair's_order": {"agree": 21, "disagree": 0, "too_close_to_tell": 15}, "mean_difference": 1.66, "mean_absolute_difference_as_percent_of_the_mean_size": null, "mean_absolute_difference_in_changes_between_members_as_percent_of_their_mean_size": 19.6}, "PBE0-D3(BJ) against ωB97M-V": {"on_each_member's_sign": {"agree": 4, "disagree": 0, "too_close_to_tell": 5}, "on_each_pair's_order": {"agree": 21, "disagree": 0, "too_close_to_tell": 15}, "mean_difference": 0.656, "mean_absolute_difference_as_percent_of_the_mean_size": null, "mean_absolute_difference_in_changes_between_members_as_percent_of_their_mean_size": 12.5}, "r²SCAN-D4 against ωB97M-V": {"on_each_member's_sign": {"agree": 4, "disagree": 0, "too_close_to_tell": 5}, "on_each_pair's_order": {"agree": 23, "disagree": 0, "too_close_to_tell": 13}, "mean_difference": 0.856, "mean_absolute_difference_as_percent_of_the_mean_size": null, "mean_absolute_difference_in_changes_between_members_as_percent_of_their_mean_size": 7.5}}}, {"quantity": "the enthalpy of the fastest path's highest saddle over the free reactants at 298 K, in kJ/mol", "methods_and_checks": ["Single points in def2-TZVPD in PySCF, on ωB97X-D3(BJ) structures (or in a few cases ωB97X-V's) that the learned potential OrbMol-v2 proposed, with harmonic thermal terms. Each is one reaction of free molecules in the gas, which was listed by rule, and the pair may react faster in another way. Against measurements on small molecules, ωB97M-V missed three of our five marks. Its reaction enthalpies are off by 7 kJ/mol on average (8%) in 27 cases with no transition metal, which passed, and by 20 (24%) in 14 with one, which missed. Its 16 rates of abstraction are off threefold on average, which passed. Its 12 other rates are off twentyfold, and their changes between like cases by 106%, which missed. The worst are its only two of transition metals: Ti(NMe2)4 with NH3 is ten million times too slow, for no known reason, and Fe(CO)4 with H2, which changes spin, 20,000 times too fast. Its 20 activation energies are off by 7 kJ/mol (42%), which missed. In that order CCSD(T), which lacks that Ti case, is off by 6%, 16%, elevenfold, eightfold and 21%. Four more cases have no calculated rate. Nearly all the rates are of silanes and germanes, and none is of Mo, W, Ru, Rh or Ir, nor of an exchange between centres, a silylation, an addition to an oxo or a transfer of O."], "members": [{"member": "BBr3 + AlCl3 → BBr2Cl + AlBrCl2", "note": "Its own record has doubts.", "ωB97M-V": -25.1, "PW6B95-D3(BJ)": -27.3, "PBE0-D3(BJ)": -30.2, "r²SCAN-D4": -23.7}, {"member": "SiBr4 + AlCl3 → SiBr3Cl + AlBrCl2", "ωB97M-V": 58.0, "PW6B95-D3(BJ)": 47.5, "PBE0-D3(BJ)": 47.3, "r²SCAN-D4": 56.4}], "agreement": {"margin": 4.0, "all methods": {"on_each_member's_sign": {"agree": 2, "disagree": 0}, "on_each_pair's_order": {"agree": 1, "disagree": 0}}, "PW6B95-D3(BJ) against ωB97M-V": {"on_each_member's_sign": {"agree": 2, "disagree": 0}, "on_each_pair's_order": {"agree": 1, "disagree": 0}, "mean_difference": -6.35, "mean_absolute_difference_as_percent_of_the_mean_size": 15.3, "mean_absolute_difference_in_changes_between_members_as_percent_of_their_mean_size": 10.0}, "PBE0-D3(BJ) against ωB97M-V": {"on_each_member's_sign": {"agree": 2, "disagree": 0}, "on_each_pair's_order": {"agree": 1, "disagree": 0}, "mean_difference": -7.9, "mean_absolute_difference_as_percent_of_the_mean_size": 19.0, "mean_absolute_difference_in_changes_between_members_as_percent_of_their_mean_size": 6.7}, "r²SCAN-D4 against ωB97M-V": {"on_each_member's_sign": {"agree": 2, "disagree": 0}, "on_each_pair's_order": {"agree": 1, "disagree": 0}, "mean_difference": -0.1, "mean_absolute_difference_as_percent_of_the_mean_size": 3.6, "mean_absolute_difference_in_changes_between_members_as_percent_of_their_mean_size": 3.6}}}]}